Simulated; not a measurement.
{"property": "how strain changes a point defect's energies", "host": "β-Ga2O3", "formula": "Ga2O3", "defect": "C on a site of O paired with a vacancy of O", "symbol": "C_O–v_O", "method": "Plane-wave PAW DFT, in a supercell of 170 sites with one k-point away from Γ, Gaussian smearing of 0.01 eV and no symmetry, at 0 K and without vibrations, dispersion or spin–orbit coupling. Each charge starts from its own lowest site, structure and spin, which a search of many sites, rebonded shapes and random moves had found in r²SCAN and HSE06, without strain and with an older build. HSE06 relaxed the atoms to 0.005 eV/Å without strain, and to 0.01 at each strain of the series. DD-r²SCAN and r²SCAN each moved the atoms again, without strain. Each method has its own lattice and elastic constants, and its cutoff's middle is 510 eV in HSE06, 570 eV in DD-r²SCAN and 570 eV in r²SCAN. DD-r²SCAN is a dielectric-dependent global hybrid on r²SCAN, whose 26.5% of exact exchange is the inverse of r²SCAN's optical permittivity. G₀W₀ gives only the slope of the host's gap, on r²SCAN's orbitals and lattice and among 4×2×2 k-points, and warned that its gap or screening isn't converged. Each relaxed cell was searched for lower electronic states. A strained one starts from the unstrained structure and magnetic order, so another form may come lower under strain. Dipoles come from the stress less the perfect supercell's, averaged over the defect's own symmetry. Charged formation energies have Kumagai and Oba's correction, with r²SCAN's static permittivity and its slope in the strain. Their dipoles take the band edge's own slope, in place of the program's estimated offset.", "known_error": "Against measurements, and as a share of their mean size, HSE06 missed the volumes of 12 dopants in Si, Ge, GaAs and diamond by 20% on average, the pressure shifts of 16 levels in Si, Ge, GaAs and InP by 19%, and the traceless dipoles of 6 defects in Si and diamond by 26%, with every clear sign right. Most of those levels' shifts are largely the band's own. No other host was checked, and so no oxide or nitride.", "definitions": "Strain and stress are positive in tension. The conventional cell's a lies along x and its b in the plane of x and y, and tensors are listed as xx, yy, zz, yz, xz and xy. The elastic dipole is minus the formation energy's slope in the strain, with the atoms' chemical potentials fixed. The relaxation volume is that energy's slope in the pressure, where 1 Å³ is 6.24 meV/GPa. It's the crystal's change of volume at a fixed number of sites. An atom's listed neighbours are only its nearest, and may leave out bonds that are over about a tenth longer. So these volumes and the series leave out the new site that a vacancy's atom may take elsewhere, which its formation volume and enthalpy would include. A charged defect's values depend on where its electrons go, and have the Fermi level tied to the valence band's top unless they name the conduction band. Where a strain splits either edge, dipoles and slopes take its mean, while the series takes the highest valence state and the lowest conduction one. Under biaxial strain the crystal is a film on the named plane with a free face, and under uniaxial stress a bar along the named direction with free sides, both by linear elasticity. The values hold only for the printed form and its copies under the host's symmetry. Any form on an unlike site or along an unlike bond wasn't strained, though it can lie close in energy and have slopes of the other sign.", "notes": ["By the search it can also take the charge +4 and +6, at which it wasn't strained."], "host_crystal": {"space_group": "C2/m", "a_b_c_Å": {"HSE06": [12.279, 3.042, 5.808], "DD-r²SCAN": [12.163, 3.017, 5.77], "r²SCAN": [12.256, 3.04, 5.809]}, "β_in_HSE06_degrees": 103.8, "volume_per_atom_Å3": {"HSE06": 10.53, "DD-r²SCAN": 10.28, "r²SCAN": 10.51}, "bulk_modulus_GPa": {"HSE06": 181, "DD-r²SCAN": 197, "r²SCAN": 181}, "elastic_constants_in_HSE06_GPa": {"C11": 246, "C12": 127, "C13": 135, "C15": -19, "C22": 357, "C23": 81, "C25": 14, "C33": 358, "C35": 8, "C44": 52, "C46": 18, "C55": 76, "C66": 99}, "band_gap_eV": {"HSE06": 4.19, "DD-r²SCAN": 5.74, "r²SCAN": 3.02}, "gap_under_pressure_meV_per_GPa": {"HSE06": 46.3, "DD-r²SCAN": 44.7, "r²SCAN": 45.0, "G₀W₀": 53.8}, "dipole_to_add_per_unit_charge_for_the_conduction_band_in_HSE06_eV": [8.4, 7.8, 9.0, 0.0, -0.6, 0.0]}, "states": [{"charge": 2, "net_spin_μB": 0, "structure_in_HSE06": {"point_group_within_0.1_Å": "1", "in_words": "One C has 1 O at 1.54 Å and 3 Ga at 1.95 to 2.01 Å, and lies 0.71 Å from a site of O, which in the perfect crystal has 3 neighbours at a mean 1.87 Å. One Ga lies between the sites, with 4 O at 1.79 to 1.96 Å. A site of Ga, which in the perfect crystal has 4 neighbours at a mean 1.84 Å, is empty, with 3 O at 1.80 to 1.89 Å from its middle. A site of O, which in the perfect crystal has 4 neighbours at a mean 2.01 Å, is empty, with 3 Ga at 2.20 to 2.33 Å from its middle. The host's other largest moves are O by 0.60 Å and O by 0.50 Å.", "nearest_atoms_Å": ["C 0.40 1.07 1.52", "Ga 0.84 -0.34 -1.20", "O 0.78 1.15 0.03", "O -0.30 -0.33 -2.57", "O 1.02 -1.92 -0.36", "Ga 1.36 -0.39 2.40", "Ga -1.51 1.24 1.98", "O 2.80 -0.26 -1.35", "Ga 1.32 2.62 2.41", "Ga -3.40 -0.36 -0.25", "Ga -1.48 -2.04 2.09"]}, "Bader_charges_and_volumes_in_HSE06": "C -0.78 e and 12.2 Å³; Ga +1.95 e and 8.8 Å³; the perfect host's Ga +2.01 e and 7.7 Å³; the perfect host's O -1.34 e and 12.4 Å³", "elastic_dipole_eV": {"HSE06": [11.4, 11.9, 0.7, -4.2, -1.0, -2.9], "DD-r²SCAN": [11.9, 12.6, 0.7, -4.3, -0.7, -3.0], "r²SCAN": [10.3, 11.3, 0.7, -4.0, -1.0, -2.8]}, "relaxation_volume_Å3": {"HSE06": 7.6, "DD-r²SCAN": 7.4, "r²SCAN": 7.1}, "relaxation_volume_with_the_Fermi_level_at_the_conduction_band_Å3": {"HSE06": 22.4, "DD-r²SCAN": 21.7, "r²SCAN": 21.5}, "slopes_of_the_formation_energy": {"meV_per_%_of_biaxial_strain": {"(0 0 1)": {"HSE06": -227, "DD-r²SCAN": -239, "r²SCAN": -210}}, "meV_per_%_of_strain_under_uniaxial_stress": {"[1 0 0]": {"HSE06": -73, "DD-r²SCAN": -78, "r²SCAN": -64}}}}, {"charge": 0, "net_spin_μB": 0, "structure_in_HSE06": {"point_group_within_0.1_Å": "m", "in_words": "One C has 4 Ga at 1.93 to 1.96 Å, and lies 0.22 Å from a site of O, which in the perfect crystal has 4 neighbours at a mean 2.01 Å. One Ga lies between the sites, with 3 O at 1.80 to 1.81 Å. A site of Ga, which in the perfect crystal has 4 neighbours at a mean 1.84 Å, is empty, with 3 O at 1.83 to 1.95 Å from its middle. A site of O, which in the perfect crystal has 3 neighbours at a mean 1.91 Å, is empty, with 2 Ga at 2.18 to 2.19 Å from its middle.", "nearest_atoms_Å": ["C 0.00 -0.01 -2.90", "Ga 0.43 0.02 2.22", "O 1.08 1.51 1.45", "O -1.33 -0.01 2.63", "O 1.07 -1.49 1.48", "Ga 0.00 1.65 -1.91", "Ga 0.02 -1.65 -1.89", "Ga 1.36 -0.01 -4.28", "Ga -1.75 -0.01 -3.80"]}, "Bader_charges_and_volumes_in_HSE06": "C -1.59 e and 14.3 Å³; Ga +1.97 e and 8.3 Å³", "elastic_dipole_eV": {"HSE06": [13.7, 10.0, 10.5, 0.0, 0.1, 0.0], "DD-r²SCAN": [13.9, 10.8, 11.0, 0.0, 0.2, 0.0], "r²SCAN": [13.2, 9.8, 9.8, 0.0, 0.0, 0.0]}, "relaxation_volume_Å3": {"HSE06": 10.4, "DD-r²SCAN": 9.9, "r²SCAN": 10.0}, "slopes_of_the_formation_energy": {"meV_per_%_of_biaxial_strain": {"(0 0 1)": {"HSE06": -173, "DD-r²SCAN": -178, "r²SCAN": -168}}, "meV_per_%_of_strain_under_uniaxial_stress": {"[1 0 0]": {"HSE06": -74, "DD-r²SCAN": -72, "r²SCAN": -72}}}}, {"charge": -2, "net_spin_μB": 0, "structure_in_HSE06": {"point_group_within_0.1_Å": "1", "in_words": "One C has 4 Ga at 1.88 to 1.96 Å, and lies on a site of O, which in the perfect crystal has 4 neighbours at a mean 2.01 Å. A site of O, which in the perfect crystal has 3 neighbours at a mean 1.87 Å, is empty, with 2 Ga at 1.58 to 1.59 Å and 1 Ga at 2.18 Å from its middle.", "nearest_atoms_Å": ["C 0.89 -0.74 0.82", "Ga -1.84 1.98 -1.10", "Ga -1.83 -0.52 -1.10", "Ga -0.47 -0.77 2.13", "Ga 1.26 0.64 -0.48", "Ga 2.63 -0.80 1.69", "Ga 1.00 -2.20 -0.48"]}, "Bader_charges_and_volumes_in_HSE06": "C -1.61 e and 13.7 Å³", "elastic_dipole_eV": {"HSE06": [14.9, 2.9, 10.7, 1.0, -0.6, 0.6], "DD-r²SCAN": [15.4, 2.9, 11.0, 1.1, -0.7, 0.7], "r²SCAN": [14.7, 2.7, 9.8, 1.0, -0.4, 0.6]}, "relaxation_volume_Å3": {"HSE06": 9.1, "DD-r²SCAN": 8.6, "r²SCAN": 8.8}, "relaxation_volume_with_the_Fermi_level_at_the_conduction_band_Å3": {"HSE06": -5.7, "DD-r²SCAN": -5.7, "r²SCAN": -5.6}, "slopes_of_the_formation_energy": {"meV_per_%_of_biaxial_strain": {"(0 0 1)": {"HSE06": -112, "DD-r²SCAN": -113, "r²SCAN": -112}}, "meV_per_%_of_strain_under_uniaxial_stress": {"[1 0 0]": {"HSE06": -104, "DD-r²SCAN": -107, "r²SCAN": -106}}}}], "levels": [{"transition": "(+2/0)", "notes": ["These charges' lowest forms are different centres, on unlike sites, along unlike axes or with their parts exchanged. So this level and its shifts hold only if the defect can move from one to the other."], "above_the_valence_band_eV": {"HSE06": 2.79, "DD-r²SCAN": 3.48, "r²SCAN": 1.87}, "growth_of_its_distance_from_the_valence_band_meV_per_GPa": {"HSE06": 9, "DD-r²SCAN": 8, "r²SCAN": 9}, "growth_of_its_distance_from_the_conduction_band_meV_per_GPa": {"HSE06": 37, "DD-r²SCAN": 37, "r²SCAN": 36}}, {"transition": "(0/-2)", "notes": ["These charges' lowest forms are different centres, on unlike sites, along unlike axes or with their parts exchanged. So this level and its shifts hold only if the defect can move from one to the other."], "above_the_valence_band_eV": {"HSE06": 3.74, "DD-r²SCAN": 4.48, "r²SCAN": 2.8}, "growth_of_its_distance_from_the_valence_band_meV_per_GPa": {"HSE06": -4, "DD-r²SCAN": -4, "r²SCAN": -4}, "growth_of_its_distance_from_the_conduction_band_meV_per_GPa": {"HSE06": 50, "DD-r²SCAN": 49, "r²SCAN": 49}}], "agreement_of_the_methods": "Each of the defect's volumes and slopes has 3 methods. Of the 15 that aren't close to zero, they agree on every sign, and their range is a median 5% of the largest size. They agree on the order of the charges' volumes.", "series_in_HSE06": {"hydrostatic_pressure": {"volume_change_%": [-1.5, 0.0, 1.5], "pressure_GPa": [2.8, 0.0, -2.63], "band_gap_eV": [4.316, 4.19, 4.065], "charge_+2": {"change_in_formation_energy_meV": [123, 0, -133], "the_same_at_the_conduction_band_meV": [375, 0, -383], "mean_distance_from_C_to_its_1_nearest_O_Å": [1.541, 1.544, 1.547], "mean_distance_from_an_empty_site_of_O_to_its_neighbours_less_any_that_has_left_its_site_Å": [2.233, 2.251, 2.269]}, "charge_0": {"change_in_formation_energy_meV": [171, 0, -181], "mean_distance_from_C_to_its_4_nearest_Ga_Å": [1.928, 1.938, 1.948], "mean_distance_from_an_empty_site_of_O_to_its_neighbours_less_any_that_has_left_its_site_Å": [2.168, 2.184, 2.2]}, "charge_-2": {"change_in_formation_energy_meV": [150, 0, -162], "mean_distance_from_C_to_its_4_nearest_Ga_Å": [1.924, 1.933, 1.943], "mean_distance_from_an_empty_site_of_O_to_its_neighbours_Å": [1.765, 1.787, 1.809]}, "(+2/0)_between_different_centres_above_the_valence_band_eV": [2.816, 2.792, 2.768], "(0/-2)_between_different_centres_above_the_valence_band_eV": [3.728, 3.738, 3.748]}, "biaxial_strain_on_(0 0 1)": {"strain_%": [-2.0, -1.0, 0.0, 1.0, 2.0], "stress_GPa": [-7.17, -3.62, 0.0, 3.62, 7.17], "volume_change_per_unit_strain": 1.39, "band_gap_eV": [4.386, 4.293, 4.19, 4.038, 3.861], "rise_of_the_valence_top_beyond_its_mean_slope_meV": [-2, -1, 0, 41, 98], "charge_+2": {"change_in_formation_energy_meV": [420, 218, 0, -155, -297], "the_same_at_the_conduction_band_meV": [811, 424, 0, -459, -955], "mean_distance_from_C_to_its_1_nearest_O_Å": [1.546, 1.545, 1.544, 1.543, 1.541], "mean_distance_from_an_empty_site_of_O_to_its_neighbours_less_any_that_has_left_its_site_Å": [2.215, 2.233, 2.251, 2.269, 2.287]}, "charge_0": {"change_in_formation_energy_meV": [289, 158, 0, -187, -401], "mean_distance_from_C_to_its_4_nearest_Ga_Å": [1.917, 1.927, 1.938, 1.95, 1.963], "mean_distance_from_an_empty_site_of_O_to_its_neighbours_less_any_that_has_left_its_site_Å": [2.162, 2.172, 2.184, 2.196, 2.209]}, "charge_-2": {"change_in_formation_energy_meV": [208, 109, 0, -203, -454], "mean_distance_from_C_to_its_4_nearest_Ga_Å": [1.919, 1.926, 1.933, 1.941, 1.95], "mean_distance_from_an_empty_site_of_O_to_its_neighbours_Å": [1.74, 1.763, 1.787, 1.813, 1.84]}, "(+2/0)_between_different_centres_above_the_valence_band_eV": [2.727, 2.762, 2.792, 2.776, 2.74], "(0/-2)_between_different_centres_above_the_valence_band_eV": [3.697, 3.713, 3.738, 3.73, 3.712]}, "uniaxial_stress_along_[1 0 0]": {"strain_%": [-1.0, 0.0, 1.0], "stress_GPa": [-1.6, 0.0, 1.59], "volume_change_per_unit_strain": 0.39, "band_gap_eV": [4.221, 4.19, 4.157], "charge_+2": {"change_in_formation_energy_meV": [73, 0, -71], "the_same_at_the_conduction_band_meV": [135, 0, -137], "mean_distance_from_C_to_its_1_nearest_O_Å": [1.546, 1.544, 1.542], "mean_distance_from_an_empty_site_of_O_to_its_neighbours_less_any_that_has_left_its_site_Å": [2.247, 2.251, 2.255]}, "charge_0": {"change_in_formation_energy_meV": [68, 0, -80], "mean_distance_from_C_to_its_4_nearest_Ga_Å": [1.937, 1.938, 1.94], "mean_distance_from_an_empty_site_of_O_to_its_neighbours_less_any_that_has_left_its_site_Å": [2.19, 2.184, 2.178]}, "charge_-2": {"change_in_formation_energy_meV": [104, 0, -112], "mean_distance_from_C_to_its_4_nearest_Ga_Å": [1.931, 1.933, 1.935], "mean_distance_from_an_empty_site_of_O_to_its_neighbours_Å": [1.772, 1.787, 1.803]}, "(+2/0)_between_different_centres_above_the_valence_band_eV": [2.789, 2.792, 2.788], "(0/-2)_between_different_centres_above_the_valence_band_eV": [3.756, 3.738, 3.722]}}, "run_times": ["HSE06 relaxation and search for lower states of the perfect supercell, in the DFT code (170 atoms): 29 s on one H200.", "HSE06 relaxation and search for lower states, in the DFT code, 3 runs (169 atoms): 27 to 34 s each on one H200.", "HSE06 relaxations and searches for lower states under strain of the perfect supercell, in the DFT code, 2 runs (170 atoms): 53 to 57 s each on one H200.", "HSE06 relaxations and searches for lower states under strain of the perfect supercell, in the DFT code (170 atoms): 91 s on one H100.", "HSE06 relaxations and searches for lower states under strain, in the DFT code, 3 runs (169 atoms): 174 to 211 s each on one H200.", "DD-r²SCAN relaxation and search for lower states of the perfect supercell, in the DFT code (170 atoms): 42 s on one H200.", "DD-r²SCAN relaxation and search for lower states, in the DFT code, 3 runs (169 atoms): 37 to 51 s each on one H200.", "r²SCAN relaxation and search for lower states of the perfect supercell, in the DFT code (170 atoms): 139 s on 8 vCPUs (AMD EPYC).", "r²SCAN relaxation and search for lower states, in the DFT code, 3 runs (169 atoms): 208 to 261 s each on 8 vCPUs (AMD EPYC)."]}